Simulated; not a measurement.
{"reaction": "Al(CH3CH(CH3)O)(CH3)2 + Si(OCH3)(OSiH3)3 → Al(CH3CH(CH3)O)(CH3O)(CH3) + Si(CH3)(OSiH3)3", "site": "Si(OCH3)(OSiH3)3 stands for a methoxy group. The surface is silica.", "what": "Exchange. It breaks Al–C and Si–O, and makes Al–O and Si–C.", "abbreviations": {"CH3CH(CH3)O": "isopropoxide"}, "about": "In area-selective deposition, unwanted growth often starts at a few sites or flaws of the surface that should stay bare. This is one first reaction at such a site, of a precursor, a fragment of one, an inhibitor, a co-reactant or a by-product. The second reactant is a small molecule that stands for one site of a surface, and its other groups only cap the bonds that would go on into the solid. It's free in the gas, so it lacks the solid's stiffness, crowding and neighbouring sites, and a cap that bends round and binds can set a value or a trend. Each molecule is taken as a monomer, though some dimerise, as many of Al's do. The entropies and rates are those of two free molecules, so they don't give a chance of sticking to a surface. The reaction was listed by rule, so the same pair may react faster in another way, and its molecules may never have been made. A complex may be held by a cap, and needn't be the lowest. Formulas show which atoms were joined at the start, and no multiple bonds.", "method": {"program": "PySCF 2.15.1, in Gaussian basis sets with density fitting. Elements beyond Kr have scalar-relativistic core potentials, and lighter ones no relativity.", "search": "The learned potential OrbMol-v2 searched each molecule's shapes, conformers and spins. It sought the path from random guesses with the bonds half made, and by drawing the free molecules together, and followed each saddle down on both sides. Isomers of one complex are taken to interconvert freely.", "structures": "The lowest few forms of each molecule and the lowest path's saddles were relaxed in ωB97X-D3(BJ), in def2-TZVP with def2-SVP on C and H. So were that path's intermediates, and the reactants' complex and the deepest one where the potential binds them by over 34 kJ/mol, in one whole spin. That functional also gave the harmonic vibrations (by finite differences), the dipoles, the Mayer bond orders and the Hirshfeld charges, whose free atoms are spherical, spin-restricted Hartree–Fock ones.", "energies": "Single points on those structures in def2-TZVPD, with no counterpoise correction. ωB97M-V is the main method, and each molecule has the spin that is lowest in it. Open shells are unrestricted, and so is a singlet saddle, pair's complex or molecule with a partly filled d shell, where ωB97X-D3(BJ) finds that lower. Those states were tested for stability only in that functional, from which the others start. The d⁰ molecules of Cr, Ru and Os were tested too, unless a doubt says otherwise, but are taken as open shells only where all four functionals prefer that by 8 kJ/mol or more, since exact exchange favours it. Other singlet molecules are restricted and untested. r²SCAN has no exact exchange, and usually puts barriers too low. Spin–orbit coupling is left out, but for the levels of free O, OH and halogen atoms, which are from separate first-order PBE0 runs in our DFT code.", "CCSD(T)": "On restricted Hartree–Fock orbitals with a frozen core, in def2-TZVPP, plus MP2's change on going to def2-QZVPP. It isn't extrapolated to a complete basis. Transition metals' outer s and p shells, and the d shells of Ga to Br and In to I, are correlated in these valence bases with no counterpoise correction, which overbinds their saddles and complexes (by up to 26 kJ/mol, or 39%, in a few tests in MP2).", "thermal_terms": "Ideal gases at 1 bar, of rigid rotors with unscaled harmonic vibrations, each in one conformer. The entropy of modes under about 100 cm⁻¹ is damped by Grimme's formula. All the methods share these terms.", "rates": "Transition-state theory from the free reactants over each saddle, with Eckart's tunnelling. That is in series with their meeting, as hard spheres 5 Å across, and with the products' parting, by detailed balance with such a meeting (or for a single product, with its falling apart at kT/h). They're forward rates, in the limit of high pressure, with any complex in a steady state. An error of 10 kJ/mol changes one eightfold at 300 °C. The shared entropies' error can be tenfold too, and isn't in the spread."}, "known_errors": ["Against measurements on small molecules, ωB97M-V missed three of our five marks. Its reaction enthalpies are off by 7 kJ/mol on average (8%) in 27 cases with no transition metal, which passed, and by 20 (24%) in 14 with one, which missed. Its 16 rates of abstraction are off threefold on average, which passed. Its 12 other rates are off twentyfold, and their changes between like cases by 106%, which missed. The worst are its only two of transition metals: Ti(NMe2)4 with NH3 is ten million times too slow, for no known reason, and Fe(CO)4 with H2, which changes spin, 20,000 times too fast. Its 20 activation energies are off by 7 kJ/mol (42%), which missed. In that order CCSD(T), which lacks that Ti case, is off by 6%, 16%, elevenfold, eightfold and 21%. Four more cases have no calculated rate. Nearly all the rates are of silanes and germanes, and none is of Mo, W, Ru, Rh or Ir, nor of an exchange between centres, a silylation, an addition to an oxo or a transfer of O.", "In 47 random cases with a rate, most of them small, a separate search from other random starts gave one over ten times higher in 1 (2%), by 300,000 times, and over ten times lower in 2.", "DFT refines only the potential's lowest saddle for a stage, unless that fails. ", "No site's model was checked against a measurement on a surface. So a small difference between two sites may be chance."], "molecules": {"Al(CH3CH(CH3)O)(CH3)2": {"spin": "singlet", "reacting_bonds": ["Al–C 1.95 Å, order 1.08"], "charges_e": ["Al +0.61"], "dipole_D": 0.99, "symmetry_number": 1}, "Si(OCH3)(OSiH3)3": {"spin": "singlet", "reacting_bonds": ["Si–O 1.62 Å, order 1.24"], "charges_e": ["Si +0.60"], "dipole_D": 1.13, "symmetry_number": 1}, "Al(CH3CH(CH3)O)(CH3O)(CH3)": {"spin": "singlet", "reacting_bonds": ["Al–O 1.69 Å, order 1.16"], "charges_e": ["Al +0.64"], "dipole_D": 1.53, "symmetry_number": 1}, "Si(CH3)(OSiH3)3": {"spin": "singlet", "reacting_bonds": ["Si–C 1.84 Å, order 1.22"], "charges_e": ["Si +0.57"], "dipole_D": 0.15, "symmetry_number": 3}}, "reaction_enthalpy_at_298_K_kJ_mol": {"ωB97M-V": -26.7, "PW6B95-D3(BJ)": -30.9, "PBE0-D3(BJ)": -28.3, "r²SCAN-D4": -26.9, "CCSD(T)": -24.3, "range": "6.6 kJ/mol, 24% of their mean size", "signs": "agree"}, "of_which_zero_point_kJ_mol": 4.4, "reaction_entropy_at_298_K_J_mol_K": -35.6, "ωB97M-V_reaction_free_energy_at_1_bar_kJ_mol": {"100 °C": -14.2, "200 °C": -11.8, "300 °C": -9.6, "400 °C": -7.5}, "paths": [{"whole_spin": "singlet", "tries": 224, "path": "The lowest found. A lower one may exist.", "stages": [{"saddle_between": "the reactants' complex and the products' complex, by descents on the potential, whose saddle is like this one", "imaginary_mode_cm-1": "58i", "enthalpy_over_the_free_reactants_at_298_K_kJ_mol": {"ωB97M-V": 11.0, "PW6B95-D3(BJ)": 2.6, "PBE0-D3(BJ)": 8.1, "r²SCAN-D4": 10.0, "range": "8.4 kJ/mol, of values near zero", "signs": "agree"}, "of_which_zero_point_kJ_mol": 12.4, "entropy_at_298_K_J_mol_K": -280.8, "parting": ["Al–C 2.17 Å, order 0.45", "Si–O 1.82 Å, order 0.67"], "forming": ["Al–O 1.80 Å, order 0.70", "Si–C 2.04 Å, order 0.82"], "other_bonds_between_the_two": ["Al–Si 2.84 Å, order 0.12"], "charge_on_the_first_reactants_atoms_e": 0.15, "structure_Å": "Al 0.00 0.00 0.00; C 1.21 0.52 1.42; H 0.65 0.84 2.32; H 1.87 1.35 1.13; H 1.85 -0.32 1.74; C 0.91 -0.39 -1.93; H 1.52 -0.23 -2.83; H 1.68 -0.13 -1.17; H 0.71 -1.47 -1.88; C -3.35 -1.14 -0.44; H -3.68 -1.15 0.61; H -4.14 -1.59 -1.07; H -3.24 -0.09 -0.76; C -2.04 -1.89 -0.59; H -1.72 -1.83 -1.65; C -2.18 -3.37 -0.23; H -1.21 -3.88 -0.34; H -2.92 -3.86 -0.88; H -2.50 -3.47 0.82; O -1.05 -1.31 0.24; C -1.54 2.43 -0.43; H -1.40 3.31 -1.06; H -1.22 2.65 0.60; H -2.60 2.14 -0.44; O -0.72 1.36 -0.92; Si -0.56 0.82 -2.66; O 0.45 1.95 -3.31; Si 0.08 3.32 -4.13; H -0.58 4.31 -3.23; H 1.35 3.90 -4.63; H -0.82 3.04 -5.28; O -2.09 1.50 -2.90; Si -3.25 1.02 -3.96; H -2.79 1.06 -5.37; H -4.37 1.98 -3.81; H -3.76 -0.34 -3.65; O -0.89 -0.40 -3.77; Si -0.32 -1.64 -4.64; H -1.19 -1.85 -5.82; H 1.07 -1.37 -5.09; H -0.31 -2.89 -3.82"}], "lowest_complexes_found": [{"what": "the products' complex", "enthalpy_over_the_free_reactants_at_298_K_kJ_mol": {"ωB97M-V": -133.9, "PW6B95-D3(BJ)": -143.4, "PBE0-D3(BJ)": -136.6, "r²SCAN-D4": -131.8, "range": "11.6 kJ/mol, 9% of their mean size", "signs": "agree"}, "entropy_at_298_K_J_mol_K": -260.2, "parting": ["Al–C 3.41 Å, order 0.03", "Si–O 3.69 Å, order 0.00"], "forming": ["Al–O 1.71 Å, order 1.14", "Si–C 1.84 Å, order 1.24"], "other_bonds_between_the_two": ["Al–O 1.87 Å, order 0.60", "O–Si 1.93 Å, order 0.56"], "charge_on_the_first_reactants_atoms_e": 0.28}, {"what": "the reactants' complex", "enthalpy_over_the_free_reactants_at_298_K_kJ_mol": {"ωB97M-V": -104.3, "PW6B95-D3(BJ)": -108.9, "PBE0-D3(BJ)": -96.1, "r²SCAN-D4": -97.0, "range": "12.8 kJ/mol, 13% of their mean size", "signs": "agree"}, "entropy_at_298_K_J_mol_K": -262.8, "parting": ["Al–C 1.96 Å, order 1.17", "Si–O 1.68 Å, order 0.97"], "forming": ["Al–O 1.96 Å, order 0.44", "Si–C 4.01 Å, order 0.00"], "charge_on_the_first_reactants_atoms_e": -0.18}]}], "rates": {"°C": [100, 200, 300, 400], "log10_rate_constant_cm3_per_molecule_and_s": {"ωB97M-V": [-22.4, -21.7, -21.2, -20.8], "PW6B95-D3(BJ)": [-21.3, -20.8, -20.4, -20.1], "PBE0-D3(BJ)": [-22.0, -21.4, -20.9, -20.5], "r²SCAN-D4": [-22.3, -21.6, -21.1, -20.7], "range": [1.1, 0.9, 0.8, 0.7]}, "ωB97M-V_log10_chance_per_collision": [-12.8, -12.2, -11.7, -11.3], "ωB97M-V_limited_at_300_°C_by": "a saddle", "ωB97M-V_tunnelling_factor_at_the_highest_saddle": [1.0, 1.0, 1.0, 1.0]}, "run_times": ["search over shapes, conformers and spins, with the learned potential OrbMol-v2, 4 runs (20 to 21 atoms): 49 to 109 s each on 4 vCPUs (AMD EPYC, Intel Xeon).", "ωB97X-D3(BJ) relaxations and vibrations, and single points in four functionals, in PySCF, 2 runs (20 to 21 atoms): 726 to 1,730 s each on 8 vCPUs (AMD EPYC, Intel Xeon).", "ωB97X-D3(BJ) relaxations and vibrations, and single points in four functionals, in PySCF, 2 runs (20 to 21 atoms): 697 to 1,387 s each on 16 vCPUs (AMD EPYC).", "search for a reaction's path, with the learned potential OrbMol-v2, 2 runs (41 atoms): 4,330 to 4,340 s each on 16 vCPUs (AMD EPYC).", "ωB97X-D3(BJ) saddle search and vibrations, and single points in four functionals, in PySCF (41 atoms): 11,097 s on 32 vCPUs (AMD EPYC).", "ωB97X-D3(BJ) relaxation of a complex, its vibrations, and single points in four functionals, in PySCF, 2 runs (41 atoms): 8,209 to 12,701 s each on 32 vCPUs (AMD EPYC, Intel Xeon).", "CCSD(T) in a triple-zeta basis, and MP2 in that and a quadruple-zeta one, in PySCF (20 atoms): 2,099 s on 16 vCPUs (Intel Xeon).", "CCSD(T) in a triple-zeta basis, and MP2 in that and a quadruple-zeta one, in PySCF, 3 runs (20 to 21 atoms): 2,976 to 6,911 s each on 32 vCPUs (AMD EPYC, Intel Xeon)."]}